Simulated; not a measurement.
{"film": "amorphous Ga–Zn oxide (Ga:Zn = 1:2)", "defect": "an oxygen vacancy", "series": "Oxygen vacancies in amorphous Ga–Zn oxide (Ga:Zn = 1:2), from site to site", "method": "Plane-wave PAW DFT in our DFT code, at the one k-point (¼, ¼, ¼) and at the film's own fixed lattice. r²SCAN found the structures, with the middle of a smooth cutoff at 330 eV in the searches and then at 540 eV. HSE06, DD-PBE0 and HISS are single points at those structures, at 510 eV. DD-PBE0 has 1/ε∞ = 0.302 of exact exchange, by the film's calculated ε∞, and HISS is a double range-separated hybrid. An even number of electrons was relaxed without spin, and then tested for a lower magnetic state in r²SCAN, but in the hybrids only at saddles with a narrow gap. \"HSE06, relaxed\" is no single point, but has each structure converged again in HSE06. At each charge DFT relaxed starting structures about the site, and for a full shell that stayed there a learned potential proposed more. The lowest form at the site was taken, which needn't be the lowest in the cell. Where hops were searched, it then settled, step by step, into any lower minimum that it reaches with its electrons kept, either over less than 0.2 eV or, if that minimum is no hop away, by a way no higher than its lowest hop. Values are for the settled form unless they say otherwise. A vacancy lies at that O site of the perfect film which is left over when all O are matched to those by the least movement, so it can move while trapped electrons stay on some of the same metals. An ionised one often settles at another site, and its main level then includes that move. Annealing, which wasn't done, would let an ionised one find lower sites and the glass close up further about it, and so raise its levels. A hop moves an O or H by over 1.5 Å to another site, or changes what an H is bonded to. It keeps any trapped electrons at every minimum and saddle on its way, and in r²SCAN has a barrier back of at least 0.15 eV. Its barrier is r²SCAN's highest saddle over the start, with no zero-point energy or correction for images. Where it has several, those within 0.1 eV of that one were tested too, and some lower ones, as where its prefactor is large. Its rate adds the waiting time over any of them that lengthens the wait by a quarter or more in some method. An untested one may still be the slowest. A rate is along that one way, and counts no time in any minimum but the start. A hop's end may fall further. A single hop may be undone, so these aren't the activation energies of diffusion. Climbing-image nudged elastic bands (NEBs) ran towards the likeliest neighbouring minima. A saddle was sought at each hump, and any that converged was relaxed down both sides, until saddles, or NEBs with no hump, joined the two ends, or a few rounds had run. The lowest hops found are given, with each sort of end in turn. Rates are from harmonic transition-state theory with quantum modes and no thermal expansion, times Skodje and Truhlar's tunnelling factor for a parabolic barrier. A prefactor is one saddle's rate divided by exp(−barrier/kT), so it includes the zero-point energy, which the barrier leaves out. Every method's rate has r²SCAN's prefactor, in which any other mode within 15 cm⁻¹ of zero counts as 15. The modes are the whole cell's, at the lower cutoff. Structures and charges are r²SCAN's. In, Ga and Zn count as bonded to O within 2.65, 2.35 and 2.5 Å, and to H within 2.45, 2.2 and 2.25. A bond to O is broken or made if it passes that by 0.15 Å on both sides. Coordinates are in Å from the O, the vacant site, the H or the middle of two H.", "film's_making": "The film is modelled by 7 cubic, periodic and stoichiometric cells of 156 atoms, with no surface and no hydrogen of their own. A learned potential cooled each from a melt, at 30 K/ps from 1,900 to 700 K, at no pressure. Most compositions were cooled more slowly, but those like this one then tend to crystallise. 1 more of this film's cells was dropped for beginning to crystallise. r²SCAN relaxed the cells to zero pressure, though a cube keeps a shear stress of about 1 GPa, and aged them: it put a vacancy (neutral, and +2) or a proton at each O, or a hydride beside each metal atom, relaxed, undid that and relaxed again, and kept any form that was over 0.04 eV lower with no O–O or metal–metal bond. A wider search can still find lower ones. A sputtered or ALD film isn't made so, and its structure may differ.", "known_errors": "At 34 sites r²SCAN's search was repeated with twice the effort and another seed. Of their 50 lowest barriers, 37 stayed within 0.05 eV. The rest moved by a median of 24%, and three several-fold, mostly as the defect began in another form. At the full cutoff and with opposite finite differences, 12 hops' r²SCAN prefactors moved by 0.08 of a decade (root mean square; 20%), but the harmonic approximation itself wasn't tested. Converged again in cells eight times as large, in r²SCAN at the lower cutoff, 61 barriers moved by 0.10 eV (root mean square; 12% of their mean), and most where the defect rearranges the film widely. Nine more had saddles whose filled level lay over r²SCAN's conduction edge or within 0.3 eV of it, and at least four of those ionised. Even with their electrons kept at the defect, the nine fell by 25% on average (17% in HSE06 at those structures), and two by over 75%. At the same structures, 31 r²SCAN barriers differed in VASP by 0.05 eV (root mean square; 6%). Against the RPA at the same structures, 36 barriers of defects with H were on average 12% lower in r²SCAN, and 7 to 8% in HSE06 and DD-PBE0, while HISS's scattered by 12%. For 24 of bare vacancies, the root mean square difference was 5% in HSE06 and DD-PBE0, 10% in r²SCAN and 14% in HISS. ", "lab_check": "We found no measured barrier or rate that is known to be this defect's, so these values are unchecked. Models of films' anneals and transistors' drift that were built on like calculations have missed their tests against measurements.", "cell": {"atoms": "Ga24 Zn48 O84", "side_Å": 12.67, "film's_density_g/cm³": 5.14}, "site": "cell 5, site 138 (GaZn3), an O that was chosen at random, apart from its cell's others", "charges": [{"charge": "+2", "start": {"vacant_O_site_in_the_perfect_film": {"its_metals_(and_how_many_O_each_has)": "Ga at 1.90 Å (5 O), Zn at 1.96 Å (4 O), Zn at 2.02 Å (4 O), Zn at 2.12 Å (4 O)", "Bader_charge_e": -1.3, "electron's_potential_energy_over_the_mean_at_O_eV": -0.48}}, "search": "12 relaxations at neighbouring places, 35 NEBs and 39 saddles", "hops": [{"hop": "the vacancy moves", "saddles_on_the_way": 2, "film's_change": {"furthest_move": "O by 2.08 Å", "move_over_0.5_Å": "7 O, 1 Ga and 4 Zn", "bonds_broken": "1 Ga–O and 8 Zn–O", "bonds_made": "1 Ga–O and 4 Zn–O"}, "saddle": {"its_unstable_mode_moves_most": "O", "moving_O's_metals": "Ga at 1.83 Å (4 O), Zn at 1.86 Å (3 O), Zn at 2.32 Å (5 O), Zn at 2.40 Å (4 O)", "atoms_within_3.5_Å_of_the_moving_O_xyz": "O 0.00 0.00 0.00; Ga -0.92 -0.31 -1.55; Zn 1.30 1.08 0.77; Zn -1.96 0.49 1.14; Zn 0.83 -1.78 1.37; O -2.51 -0.63 -0.59; O 1.46 -0.17 2.30; O -0.72 -1.89 -2.49; O -1.11 1.41 2.68; O -1.20 1.00 -2.83; O -0.70 -2.76 1.69; O 2.81 1.33 -1.38; Zn 2.88 -0.51 -1.75", "imaginary_wavenumber_cm⁻¹": 123}, "end": {"metals_about_the_emptied_site": "GaZn3"}, "end_over_the_start_eV": {"r²SCAN": -0.3, "HSE06": -0.32, "DD-PBE0": -0.35, "HISS": -0.53, "HSE06, relaxed": -0.32}, "barrier_eV": {"r²SCAN": 0.45, "HSE06": 0.5, "DD-PBE0": 0.46, "HISS": 0.32, "HSE06, relaxed": 0.5}, "barrier's_range_across_methods": {"eV": 0.18, "percent_of_their_mean": 40}, "zero-point_change_eV": 0.03, "other_saddles_that_slow_it": [{"over_r²SCAN's_highest_eV": {"r²SCAN": -0.05, "HSE06": -0.05, "DD-PBE0": 0.0, "HISS": 0.14}, "imaginary_wavenumber_cm⁻¹": 111, "zero-point_change_eV": -0.01, "prefactor_THz": {"100 °C": 6.9, "250 °C": 6.8, "400 °C": 6.8}}], "rates": {"100 °C": {"prefactor_THz": 16.0, "log10_of_the_rate_per_second": {"r²SCAN": 7.0, "HSE06": 6.3, "DD-PBE0": 6.5, "HISS": 6.6, "HSE06, relaxed": 6.3}, "range_in_decades": 0.7}, "250 °C": {"prefactor_THz": 22.0, "log10_of_the_rate_per_second": {"r²SCAN": 8.7, "HSE06": 8.2, "DD-PBE0": 8.3, "HISS": 8.4, "HSE06, relaxed": 8.2}, "range_in_decades": 0.5}, "400 °C": {"prefactor_THz": 24.0, "log10_of_the_rate_per_second": {"r²SCAN": 9.6, "HSE06": 9.3, "DD-PBE0": 9.3, "HISS": 9.4, "HSE06, relaxed": 9.3}, "range_in_decades": 0.4}}, "notes": ["Its rates count the other saddle given too, while the barrier and the prefactor beside them are those of r²SCAN's highest alone. A height over it is from single points at both saddles, as the search left them, with spin tested only at a narrow gap. Relaxed HSE06 takes HSE06's."]}, {"hop": "the vacancy moves", "saddles_on_the_way": 2, "film's_change": {"furthest_move": "O by 1.81 Å", "move_over_0.5_Å": "7 O, 9 Zn and 2 Ga", "bonds_broken": "1 Ga–O and 8 Zn–O", "bonds_made": "1 Ga–O and 4 Zn–O"}, "saddle": {"its_unstable_mode_moves_most": "O", "moving_O's_metals": "Ga at 1.81 Å (4 O), Zn at 1.97 Å (4 O), Zn at 2.45 Å (4 O)", "atoms_within_3.5_Å_of_the_moving_O_xyz": "O 0.00 0.00 0.00; Ga -1.16 1.36 0.33; Zn 0.49 -0.67 -1.79; Zn 2.34 0.72 0.14; Zn -2.48 -1.25 0.18; O 2.39 -0.07 -1.54; O -2.71 0.52 0.94; O -1.57 2.43 -1.12; Zn 0.64 -0.76 2.96; O -0.89 2.80 1.54; O 2.24 2.33 1.00; O 0.50 -2.42 -2.47", "imaginary_wavenumber_cm⁻¹": 106}, "end": {"metals_about_the_emptied_site": "GaZn3"}, "end_over_the_start_eV": {"r²SCAN": 0.03, "HSE06": 0.07, "DD-PBE0": 0.1, "HISS": 0.1, "HSE06, relaxed": 0.07}, "barrier_eV": {"r²SCAN": 0.52, "HSE06": 0.54, "DD-PBE0": 0.55, "HISS": 0.49, "HSE06, relaxed": 0.54}, "barrier's_range_across_methods": {"eV": 0.05, "percent_of_their_mean": 10}, "zero-point_change_eV": 0.0, "rates": {"100 °C": {"prefactor_THz": 19.0, "log10_of_the_rate_per_second": {"r²SCAN": 6.3, "HSE06": 6.0, "DD-PBE0": 5.9, "HISS": 6.6, "HSE06, relaxed": 6.0}, "range_in_decades": 0.7}, "250 °C": {"prefactor_THz": 21.0, "log10_of_the_rate_per_second": {"r²SCAN": 8.3, "HSE06": 8.1, "DD-PBE0": 8.1, "HISS": 8.6, "HSE06, relaxed": 8.1}, "range_in_decades": 0.5}, "400 °C": {"prefactor_THz": 22.0, "log10_of_the_rate_per_second": {"r²SCAN": 9.5, "HSE06": 9.3, "DD-PBE0": 9.3, "HISS": 9.6, "HSE06, relaxed": 9.3}, "range_in_decades": 0.4}}}, {"hop": "the vacancy moves", "saddles_on_the_way": 2, "film's_change": {"furthest_move": "O by 2.38 Å", "move_over_0.5_Å": "5 O, 4 Zn and 1 Ga", "bonds_broken": "2 Ga–O and 6 Zn–O", "bonds_made": "2 Ga–O and 4 Zn–O"}, "saddle": {"its_unstable_mode_moves_most": "O", "moving_O's_metals": "Zn at 1.81 Å (3 O), Zn at 1.88 Å (4 O)", "atoms_within_3.5_Å_of_the_moving_O_xyz": "O 0.00 0.00 0.00; Zn 0.99 -1.41 -0.54; Zn -0.71 0.40 1.70; Ga -2.51 -0.61 -0.49; O -2.47 0.88 0.74; Ga 1.99 1.59 1.12; O 0.62 1.71 2.27; O -0.43 0.69 -3.07; O 0.82 -2.15 -2.24; O 2.56 -2.06 0.35; O -2.10 -2.27 -1.20; O -0.57 -0.86 3.18", "imaginary_wavenumber_cm⁻¹": 237}, "end": {"metals_about_the_emptied_site": "Ga2Zn"}, "end_over_the_start_eV": {"r²SCAN": -0.67, "HSE06": -0.66, "DD-PBE0": -0.7, "HISS": -0.81, "HSE06, relaxed": -0.67}, "barrier_eV": {"r²SCAN": 1.19, "HSE06": 1.28, "DD-PBE0": 1.3, "HISS": 1.27, "HSE06, relaxed": 1.28}, "barrier's_range_across_methods": {"eV": 0.11, "percent_of_their_mean": 9}, "zero-point_change_eV": 0.01, "rates": {"100 °C": {"prefactor_THz": 26.0, "log10_of_the_rate_per_second": {"r²SCAN": -2.6, "HSE06": -3.9, "DD-PBE0": -4.2, "HISS": -3.8, "HSE06, relaxed": -3.9}, "range_in_decades": 1.5}, "250 °C": {"prefactor_THz": 28.0, "log10_of_the_rate_per_second": {"r²SCAN": 2.0, "HSE06": 1.1, "DD-PBE0": 0.9, "HISS": 1.2, "HSE06, relaxed": 1.1}, "range_in_decades": 1.1}, "400 °C": {"prefactor_THz": 29.0, "log10_of_the_rate_per_second": {"r²SCAN": 4.6, "HSE06": 3.9, "DD-PBE0": 3.7, "HISS": 3.9, "HSE06, relaxed": 3.9}, "range_in_decades": 0.8}}}]}, {"charge": "0", "start": {"vacant_O_site_in_the_perfect_film": {"its_metals_(and_how_many_O_each_has)": "Ga at 1.90 Å (5 O), Zn at 1.96 Å (4 O), Zn at 2.02 Å (4 O), Zn at 2.12 Å (4 O)", "Bader_charge_e": -1.3, "electron's_potential_energy_over_the_mean_at_O_eV": -0.48}, "trapped_electrons": {"of_the_highest_filled_level": "Zn with 3 O has 13% (and gains 0.41 e), Zn with 3 O has 13% (and gains 0.36 e), Ga with 4 O has 12% (and gains 0.46 e)", "closest_of_those_metals": "Zn–Zn at 2.71 Å, against 3.32 in the perfect film"}}, "search": "13 relaxations at neighbouring places, 29 NEBs and 26 saddles", "ionising": "It can give electrons to the conduction band. In r²SCAN the lowest such way found has its top 0.93 eV over the start. That is only an upper bound, and has no rate, since the band lies well over its true edge at this k-point. That way is lower than any hop that was found at this charge, so in r²SCAN it would probably ionise first.", "hops": [{"hop": "the vacancy moves", "saddles_on_the_way": 2, "film's_change": {"furthest_move": "O by 3.17 Å", "move_over_0.5_Å": "2 O and 2 Zn", "bonds_broken": "5 Zn–O", "bonds_made": "5 Zn–O"}, "saddle": {"its_unstable_mode_moves_most": "O", "moving_O's_metals": "Ga at 1.89 Å (4 O), Zn at 2.13 Å (4 O), Zn at 2.15 Å (3 O), Zn at 2.30 Å (4 O)", "atoms_within_3.5_Å_of_the_moving_O_xyz": "O 0.00 0.00 0.00; Ga -1.02 1.58 0.18; Zn 0.50 -0.49 -2.01; Zn 0.74 -0.52 1.95; Zn -2.07 -0.95 -0.29; Zn 2.37 1.16 0.01; O -2.57 0.76 0.74; O 2.36 0.21 -1.63; O -1.36 2.59 -1.33; O -0.68 -1.10 3.08; O -0.78 3.10 1.31", "imaginary_wavenumber_cm⁻¹": 256}, "end": {"trapped_electrons": {"of_the_highest_filled_level": "Zn with 3 O has 18% (and gains 0.51 e), Zn with 3 O has 16% (and gains 0.47 e), Zn with 3 O has 10% (and gains 0.24 e)", "closest_of_those_metals": "Zn–Zn at 2.47 Å, against 2.75 in the perfect film"}, "metals_about_the_emptied_site": "GaZn3"}, "end_over_the_start_eV": {"r²SCAN": -0.85, "HSE06": -0.85, "DD-PBE0": -0.87, "HISS": -0.92, "HSE06, relaxed": -0.85}, "barrier_eV": {"r²SCAN": 1.15, "HSE06": 1.33, "DD-PBE0": 1.54, "HISS": 1.79, "HSE06, relaxed": 1.33}, "barrier's_range_across_methods": {"eV": 0.65, "percent_of_their_mean": 45}, "zero-point_change_eV": -0.11, "rates": {"100 °C": {"prefactor_THz": 34000.0, "log10_of_the_rate_per_second": {"HSE06": -1.5, "DD-PBE0": -4.2, "HISS": -7.7, "HSE06, relaxed": -1.4}, "range_in_decades": 6.2}, "250 °C": {"prefactor_THz": 24000.0, "log10_of_the_rate_per_second": {"HSE06": 3.6, "DD-PBE0": 1.6, "HISS": -0.9, "HSE06, relaxed": 3.6}, "range_in_decades": 4.4}, "400 °C": {"prefactor_THz": 21000.0, "log10_of_the_rate_per_second": {"HSE06": 6.4, "DD-PBE0": 4.8, "HISS": 2.9, "HSE06, relaxed": 6.4}, "range_in_decades": 3.4}}, "notes": ["At the saddle, in r²SCAN, the highest filled level lies over the conduction edge or within 0.3 eV of it, so in a larger cell the band may take its electrons.", "At the saddle, in HISS, two electrons are unpaired, though the structure was found without spin.", "Its prefactor is unusually large, as the modes are much softer at the saddle. The harmonic rate may be too high, or another of its saddles may limit it."]}]}], "note_on_the_runs": "A run of rough relaxations has up to four, with the time of all and the steps of the longest.", "run_times": ["rough r²SCAN relaxations of a search, in our DFT code, 7 runs (155 atoms): 94 to 1,125 s each on 4 vCPUs (AMD EPYC, Intel Xeon).", "rough r²SCAN bands, with their saddles and descents, in our DFT code, 64 runs (155 atoms): 159 to 3,492 s each on 4 vCPUs (AMD EPYC, Intel Xeon).", "r²SCAN saddle search and single point, in our DFT code, 4 runs (155 atoms): 177 to 641 s each on 8 vCPUs (AMD EPYC, Intel Xeon).", "single points in HSE06, DD-PBE0, HISS, with the search for lower states, in our DFT code, 8 runs (155 atoms): 37 to 305 s each on one H100.", "HSE06 saddle search and single point, in our DFT code, 4 runs (155 atoms): 23 to 28 s each on one H100.", "r²SCAN relaxation and single point, in our DFT code, 5 runs (155 atoms): 293 to 440 s each on 8 vCPUs (Intel Xeon).", "HSE06 relaxation and single point, in our DFT code, 4 runs (155 atoms): 21 to 34 s each on one H100.", "the whole cell's rough r²SCAN force constants, by finite differences, in our DFT code, 7 runs (155 atoms): 141 to 177 s each on one H100.", "single points in r²SCAN, HSE06, DD-PBE0, HISS, with the search for lower states, in our DFT code, 2 runs (155 atoms): 43 to 44 s each on one H100."]}